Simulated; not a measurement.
{"film": "amorphous Ga–Zn oxide (Ga:Zn = 5:1)", "defect": "one H in an oxygen vacancy", "series": "Single H atoms in oxygen vacancies in amorphous Ga–Zn oxide (Ga:Zn = 5:1), from site to site", "method": "Plane-wave PAW DFT in our DFT code, at the one k-point (¼, ¼, ¼) and at the film's own fixed lattice. r²SCAN found the structures, with the middle of a smooth cutoff at 330 eV in the searches and then at 540 eV. HSE06, DD-PBE0 and HISS are single points at those structures, at 510 eV. DD-PBE0 has 1/ε∞ = 0.309 of exact exchange, by the film's calculated ε∞, and HISS is a double range-separated hybrid. An even number of electrons was relaxed without spin, and then tested for a lower magnetic state in r²SCAN, but in the hybrids only at saddles with a narrow gap. \"HSE06, relaxed\" is no single point, but has each structure converged again in HSE06. At each charge DFT relaxed starting structures about the site, and for a full shell that stayed there a learned potential proposed more. The lowest form at the site was taken, which needn't be the lowest in the cell. Where hops were searched, it then settled, step by step, into any lower minimum that it reaches with its electrons kept, either over less than 0.2 eV or, if that minimum is no hop away, by a way no higher than its lowest hop. Values are for the settled form unless they say otherwise. Only forms with the H on metal were searched, and a hydroxyl beside trapped electrons may lie lower. Further electrons count as the defect's if a metal within 4.2 Å of the H has a good share of them, so their trap may be a new bond beside it. Some starts at −1 moved metals or an O by 1 to 3 Å to make room for one, and how fast such a form arises is unknown. The learned potential followed up only the first round of those starts, and only where that gave a new or lower form. A hop moves an O or H by over 1.5 Å to another site, or changes what an H is bonded to. It keeps any trapped electrons at every minimum and saddle on its way, and in r²SCAN has a barrier back of at least 0.15 eV. Its barrier is r²SCAN's highest saddle over the start, with no zero-point energy or correction for images. Where it has several, those within 0.1 eV of that one were tested too, and some lower ones, as where its prefactor is large. Its rate adds the waiting time over any of them that lengthens the wait by a quarter or more in some method. An untested one may still be the slowest. A rate is along that one way, and counts no time in any minimum but the start. A hop's end may fall further. A single hop may be undone, so these aren't the activation energies of diffusion. Climbing-image nudged elastic bands (NEBs) ran towards the likeliest neighbouring minima. A saddle was sought at each hump, and any that converged was relaxed down both sides, until saddles, or NEBs with no hump, joined the two ends, or a few rounds had run. The lowest hops found are given, with each sort of end in turn. Rates are from harmonic transition-state theory with quantum modes and no thermal expansion, times Skodje and Truhlar's tunnelling factor for a parabolic barrier. A prefactor is one saddle's rate divided by exp(−barrier/kT), so it includes the zero-point energy, which the barrier leaves out. Every method's rate has r²SCAN's prefactor, in which any other mode within 15 cm⁻¹ of zero counts as 15. The modes are the whole cell's, at the lower cutoff. Structures and charges are r²SCAN's. In, Ga and Zn count as bonded to O within 2.65, 2.35 and 2.5 Å, and to H within 2.45, 2.2 and 2.25. A bond to O is broken or made if it passes that by 0.15 Å on both sides. Coordinates are in Å from the O, the vacant site, the H or the middle of two H.", "film's_making": "The film is modelled by 8 cubic, periodic and stoichiometric cells of 174 atoms, with no surface and no hydrogen of their own. A learned potential cooled each from a melt, at 10 K/ps from 1,900 to 700 K, at no pressure. r²SCAN relaxed the cells to zero pressure, though a cube keeps a shear stress of about 1 GPa, and aged them: it put a vacancy (neutral, and +2) or a proton at each O, or a hydride beside each metal atom, relaxed, undid that and relaxed again, and kept any form that was over 0.04 eV lower with no O–O or metal–metal bond. A wider search can still find lower ones. A sputtered or ALD film isn't made so, and its structure may differ.", "known_errors": "At 34 sites r²SCAN's search was repeated with twice the effort and another seed. Of their 50 lowest barriers, 37 stayed within 0.05 eV. The rest moved by a median of 24%, and three several-fold, mostly as the defect began in another form. At the full cutoff and with opposite finite differences, 12 hops' r²SCAN prefactors moved by 0.08 of a decade (root mean square; 20%), but the harmonic approximation itself wasn't tested. Converged again in cells eight times as large, in r²SCAN at the lower cutoff, 61 barriers moved by 0.10 eV (root mean square; 12% of their mean), and most where the defect rearranges the film widely. Nine more had saddles whose filled level lay over r²SCAN's conduction edge or within 0.3 eV of it, and at least four of those ionised. Even with their electrons kept at the defect, the nine fell by 25% on average (17% in HSE06 at those structures), and two by over 75%. At the same structures, 31 r²SCAN barriers differed in VASP by 0.05 eV (root mean square; 6%). Against the RPA at the same structures, 36 barriers of defects with H were on average 12% lower in r²SCAN, and 7 to 8% in HSE06 and DD-PBE0, while HISS's scattered by 12%. For 24 of bare vacancies, the root mean square difference was 5% in HSE06 and DD-PBE0, 10% in r²SCAN and 14% in HISS.", "lab_check": "We found no measured barrier or rate that is known to be this defect's, so these values are unchecked. Models of films' anneals and transistors' drift that were built on like calculations have missed their tests against measurements.", "cell": {"atoms": "Ga60 Zn12 O102", "side_Å": 12.86, "film's_density_g/cm³": 5.2}, "site": "cell 7, site 167 (Ga2Zn), an O that was chosen at random, apart from its cell's others", "charges": [{"charge": "+1", "start": {"vacant_O_site_in_the_perfect_film": {"its_metals_(and_how_many_O_each_has)": "Ga at 1.80 Å (4 O), Ga at 1.83 Å (4 O), Zn at 2.03 Å (5 O)", "Bader_charge_e": -1.33, "electron's_potential_energy_over_the_mean_at_O_eV": 0.37}, "hydrogen_is": "H on metal", "hydrogen": [{"nearest_O_Å": 2.447, "its_metals": "Ga at 1.56 Å (3 O), Zn at 2.17 Å (4 O)", "Bader_charge_e": -0.43}]}, "search": "36 relaxations at neighbouring places, 26 NEBs and 39 saddles", "ionising": "It can give electrons to the conduction band, as it becomes a hydroxyl. In r²SCAN the lowest such way found has its top 2.50 eV over the start. That is only an upper bound, and has no rate, since the band lies well over its true edge at this k-point.", "hops": [{"hop": "from H on metal to a hydroxyl", "saddles_on_the_way": 2, "H_moves_Å": [2.09], "film's_change": {"furthest_move": "Zn by 1.33 Å", "move_over_0.5_Å": "1 Zn, 1 Ga and 3 O", "bonds_broken": "1 Ga–O and 3 Zn–O", "bonds_made": "1 Ga–O and 2 Zn–O"}, "saddle": {"its_unstable_mode_moves_most": "H", "hydrogen": [{"nearest_O_Å": 1.502, "its_metals": "Ga at 1.90 Å (3 O), Ga at 1.92 Å (3 O)", "Bader_charge_e": -0.04}], "atoms_within_3.5_Å_of_the_moving_H_xyz": "H 0.00 0.00 0.00; O 0.24 0.92 1.16; Ga -1.37 -0.74 -1.08; Ga 1.06 -1.51 -0.53; O 2.59 -0.53 -0.20; O 0.38 -2.46 0.93; O -2.12 0.88 -1.37; Ga 1.43 0.36 2.44; O -2.40 -1.68 0.14; Ga -0.72 2.55 1.36; Ga -1.37 -2.18 1.57; Zn 2.53 1.25 -1.12; O 1.09 1.61 -2.48; O -2.43 1.82 1.16; O -1.56 -0.84 2.86; O 1.43 -2.41 -2.09", "imaginary_wavenumber_cm⁻¹": 1150}, "end": {"hydrogen_is": "a hydroxyl", "hydrogen": [{"nearest_O_Å": 0.972, "next_O_Å": 2.85, "between_those_O_Å": 3.3, "nearest_O's_metals": "Ga at 1.87 Å (4 O), Ga at 1.96 Å (4 O)", "Bader_charge_e": 0.59}], "trapped_electrons": {"of_the_highest_filled_level": "Ga with 3 O has 18% (and gains 0.63 e), Ga with 3 O has 17% (and gains 0.58 e)", "closest_of_those_metals": "Ga–Ga at 2.42 Å, against 3.08 in the perfect film"}}, "end_over_the_start_eV": {"r²SCAN": 0.0, "HSE06": -0.05, "DD-PBE0": -0.02, "HISS": 0.05, "HSE06, relaxed": -0.05}, "barrier_eV": {"r²SCAN": 1.15, "HSE06": 1.18, "DD-PBE0": 1.25, "HISS": 1.36, "HSE06, relaxed": 1.18}, "barrier's_range_across_methods": {"eV": 0.22, "percent_of_their_mean": 18}, "zero-point_change_eV": -0.08, "rates": {"100 °C": {"prefactor_THz": 290.0, "log10_of_the_rate_per_second": {"r²SCAN": -1.0, "HSE06": -1.4, "DD-PBE0": -2.4, "HISS": -4.0, "HSE06, relaxed": -1.5}, "range_in_decades": 2.9, "H's_rate_over_D's": 3.5}, "250 °C": {"prefactor_THz": 100.0, "log10_of_the_rate_per_second": {"r²SCAN": 3.0, "HSE06": 2.7, "DD-PBE0": 2.0, "HISS": 0.9, "HSE06, relaxed": 2.6}, "range_in_decades": 2.1, "H's_rate_over_D's": 2.2}, "400 °C": {"prefactor_THz": 66.0, "log10_of_the_rate_per_second": {"r²SCAN": 5.2, "HSE06": 5.0, "DD-PBE0": 4.5, "HISS": 3.6, "HSE06, relaxed": 5.0}, "range_in_decades": 1.6, "H's_rate_over_D's": 1.9}}}, {"hop": "from H on metal to a hydroxyl", "saddles_on_the_way": 2, "H_moves_Å": [2.28], "film's_change": {"furthest_move": "Ga by 1.06 Å", "move_over_0.5_Å": "1 Ga and 3 O", "bonds_broken": "1 Ga–O and 2 Zn–O", "bonds_made": "1 Ga–O and 1 Zn–O"}, "saddle": {"its_unstable_mode_moves_most": "H", "hydrogen": [{"nearest_O_Å": 1.389, "next_O_Å": 2.5, "between_those_O_Å": 3.26, "nearest_O's_metals": "Ga at 1.94 Å (4 O), Ga at 2.04 Å (4 O), Zn at 2.06 Å (4 O)", "its_metals": "Ga at 1.96 Å (3 O), Zn at 2.22 Å (4 O)", "Bader_charge_e": 0.1}], "atoms_within_3.5_Å_of_the_moving_H_xyz": "H 0.00 0.00 0.00; O 0.70 1.05 -0.59; Ga -1.61 -1.02 0.45; Zn 1.50 0.98 1.32; Ga 0.78 -1.84 1.03; Ga 1.61 -0.18 -1.77; O -2.39 0.62 0.35; O 0.33 -1.32 -2.47; O 2.23 -0.82 1.51; Zn -2.24 1.46 -1.32; O 0.13 0.84 2.88; O -1.83 -2.18 -1.05; O 1.21 -2.81 -0.46; Ga 0.58 2.82 -1.58; O 3.24 -0.29 -1.07", "imaginary_wavenumber_cm⁻¹": 1337}, "end": {"hydrogen_is": "a hydroxyl", "hydrogen": [{"nearest_O_Å": 0.979, "next_O_Å": 2.22, "between_those_O_Å": 3.2, "nearest_O's_metals": "Ga at 2.02 Å (4 O), Ga at 2.03 Å (4 O), Zn at 2.18 Å (4 O)", "Bader_charge_e": 0.59}], "trapped_electrons": {"of_the_highest_filled_level": "Ga with 3 O has 20% (and gains 0.63 e), Ga with 3 O has 19% (and gains 0.57 e)", "closest_of_those_metals": "Ga–Ga at 2.42 Å, against 3.08 in the perfect film"}}, "end_over_the_start_eV": {"r²SCAN": 0.63, "HSE06": 0.62, "DD-PBE0": 0.68, "HISS": 0.78, "HSE06, relaxed": 0.62}, "barrier_eV": {"r²SCAN": 1.76, "HSE06": 1.84, "DD-PBE0": 1.94, "HISS": 2.12, "HSE06, relaxed": 1.85}, "barrier's_range_across_methods": {"eV": 0.35, "percent_of_their_mean": 19}, "zero-point_change_eV": -0.1, "rates": {"100 °C": {"prefactor_THz": 1600.0, "log10_of_the_rate_per_second": {"r²SCAN": -8.6, "HSE06": -9.7, "DD-PBE0": -11.0, "HISS": -13.4, "HSE06, relaxed": -9.8}, "range_in_decades": 4.8, "H's_rate_over_D's": 5.2}, "250 °C": {"prefactor_THz": 350.0, "log10_of_the_rate_per_second": {"r²SCAN": -2.4, "HSE06": -3.2, "DD-PBE0": -4.1, "HISS": -5.8, "HSE06, relaxed": -3.3}, "range_in_decades": 3.4, "H's_rate_over_D's": 2.5}, "400 °C": {"prefactor_THz": 200.0, "log10_of_the_rate_per_second": {"r²SCAN": 1.1, "HSE06": 0.5, "DD-PBE0": -0.2, "HISS": -1.5, "HSE06, relaxed": 0.5}, "range_in_decades": 2.7, "H's_rate_over_D's": 2.0}}}, {"hop": "H moves among the metals", "saddles_on_the_way": 1, "H_moves_Å": [3.98], "film's_change": {"furthest_move": "Ga by 0.76 Å", "move_over_0.5_Å": "1 Ga and 1 O", "bonds_made": "1 Ga–O"}, "saddle": {"its_unstable_mode_moves_most": "H", "hydrogen": [{"nearest_O_Å": 2.359, "its_metals": "Zn at 1.53 Å (3 O)", "Bader_charge_e": -0.34}], "atoms_within_3.5_Å_of_the_moving_H_xyz": "H 0.00 0.00 0.00; Zn -1.14 0.99 0.25; O 0.04 -1.85 1.46; O 0.82 -0.58 -2.19; Ga 1.72 -1.59 0.83; O -1.67 1.32 -1.72; Ga -0.83 -0.03 -2.66; O 2.85 -0.39 0.07; O -0.76 2.77 1.05; O 0.49 0.74 2.96; O -2.37 0.76 1.90; Ga -1.01 -2.95 0.41; O -1.11 -2.80 -1.38; Ga 0.67 2.47 2.18; Zn 0.74 -2.66 -1.98; Ga -1.29 0.08 3.22"}, "end": {"hydrogen_is": "H on metal", "hydrogen": [{"nearest_O_Å": 2.45, "its_metals": "Zn at 1.70 Å (4 O), Ga at 1.79 Å (4 O)", "Bader_charge_e": -0.47}]}, "end_over_the_start_eV": {"r²SCAN": 1.58, "HSE06": 1.6, "DD-PBE0": 1.64, "HISS": 1.76, "HSE06, relaxed": 1.57}, "barrier_eV": {"r²SCAN": 2.13, "HSE06": 2.25, "DD-PBE0": 2.3, "HISS": 2.5, "HSE06, relaxed": 2.24}, "barrier's_range_across_methods": {"eV": 0.36, "percent_of_their_mean": 16}, "notes": ["It has no rates, as the start or the saddle has another imaginary mode, or the saddle none."]}]}], "note_on_the_runs": "A run of rough relaxations has up to four, with the time of all and the steps of the longest.", "run_times": ["rough r²SCAN relaxations of a search, in our DFT code, 9 runs (174 atoms): 404 to 1,107 s each on 4 vCPUs (AMD EPYC, Intel Xeon).", "rough r²SCAN bands, with their saddles and descents, in our DFT code, 26 runs (174 atoms): 645 to 6,740 s each on 4 vCPUs (AMD EPYC, Intel Xeon).", "r²SCAN saddle search and single point, in our DFT code, 4 runs (174 atoms): 250 to 451 s each on 8 vCPUs (AMD EPYC, Intel Xeon).", "single points in HSE06, DD-PBE0, HISS, with the search for lower states, in our DFT code, 6 runs (174 atoms): 38 to 53 s each on one H100.", "HSE06 saddle search and single point, in our DFT code, 3 runs (174 atoms): 25 to 31 s each on one H100.", "r²SCAN relaxation and single point, in our DFT code, 3 runs (174 atoms): 236 to 339 s each on 8 vCPUs (AMD EPYC, Intel Xeon).", "HSE06 relaxation and single point, in our DFT code, 3 runs (174 atoms): 23 to 24 s each on one H100.", "the whole cell's rough r²SCAN force constants, by finite differences, in our DFT code, 4 runs (174 atoms): 173 to 236 s each on one H100."]}